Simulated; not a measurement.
{"film": "amorphous Ga–Zn oxide (Ga:Zn = 2:1)", "defect": "one F in place of an O", "series": "F atoms in place of O in amorphous Ga–Zn oxide (Ga:Zn = 2:1), from site to site", "method": "Plane-wave PAW DFT in our DFT code, at the one k-point (¼, ¼, ¼) and at the film's own fixed lattice. r²SCAN found the structures, with the middle of a smooth cutoff at 330 eV in the searches and then at 540 eV. HSE06, DD-PBE0 and HISS are single points at those structures, at 510 eV. DD-PBE0 has 1/ε∞ = 0.313 of exact exchange, by the film's calculated ε∞, and HISS is a double range-separated hybrid. An even number of electrons was relaxed without spin, and then tested for a lower magnetic state in r²SCAN, but not in the hybrids. \"HSE06, relaxed\" is no single point, but has each structure converged again in HSE06. At each charge DFT relaxed starting structures about the site. Where a first round of those gave a form of the wanted sort, with an even number of electrons, a learned potential proposed more. The lowest form of that sort was taken, which needn't be the lowest in the cell. Where hops were searched, it then settled, step by step, into any lower minimum that it reaches with its charge kept, either over less than 0.2 eV or, if that minimum is no hop away, by a way no higher than its lowest hop. The film wasn't annealed about it. At +1 it's the ion F⁻ at the chosen O's site, or within 2.5 Å of it. At −1, r²SCAN searched for a form that traps two further electrons on metals, of which one lies within 4.2 Å of that site or of the ion. Where there is none, or the level (+1/−1) lies over the conduction edge, it's a shallow donor as far as this search shows, and any such trap is at most metastable. Its starts had the ion at or beside its site, so that form and level are for an ion that has had no time to diffuse away. Parting into a neutral vacancy and a distant ion is often lower, and is estimated apart, where both were calculated. That adds the vacancy's formation energy to that of the added ion that is its cell's lowest in r²SCAN, with no interaction or barrier. Charge 0 wasn't searched, since all three traps of one electron that we tested gave it to the band in a larger cell. A hop moves the defect by over 1.5 Å, or changes which anions are bonded to each other. It keeps its charge all the way, and in r²SCAN has a barrier back of at least 0.15 eV. Ways on which the charge leaves for a band weren't aimed at, and don't count. A move of under 2.5 Å counts only if the ion both loses a metal and gains one. Changing places with an O was hardly searched. A hop may only cross the void that it's in, and leaving that can take several times as much, so the lowest doesn't show how mobile it is. Its hops were aimed at places between the film's atoms. Most leave its own site vacant, though an O may move in. Those by way of a second vacancy, which may be far lower, weren't searched. A hop's barrier is r²SCAN's highest saddle over the start, with no zero-point energy or correction for images. Where it has several, those within 0.1 eV of that one were tested too, and some lower ones, as where its prefactor is large. Its rate adds the waiting time over any of them that lengthens the wait by a quarter or more in some method. An untested one may still be the slowest. A rate is along that one way, and counts no time in any minimum but the start. A hop's end may fall further. A single hop may be undone, so these aren't the activation energies of diffusion. Climbing-image nudged elastic bands (NEBs) ran towards the likeliest neighbouring minima. A saddle was sought at each hump, and any that converged was relaxed down both sides, until saddles, or NEBs with no hump, joined the two ends, or a few rounds had run. The lowest hops found are given, with each sort of end in turn. Rates are from harmonic transition-state theory with quantum modes and no thermal expansion, times Skodje and Truhlar's tunnelling factor for a parabolic barrier. A prefactor is one saddle's rate divided by exp(−barrier/kT), so it includes the zero-point energy, which the barrier leaves out. Every method's rate has r²SCAN's prefactor, in which any other mode within 15 cm⁻¹ of zero counts as 15. The modes are the whole cell's, at the lower cutoff. Structures and charges are r²SCAN's. A way that was still unjoined after a few rounds of NEBs was dropped, unless those put it under every joined hop, in which case more were run. In, Ga and Zn count as bonded to O, F or N within 2.65, 2.35 and 2.5 Å, and to Cl within 0.35 more. Two anions are bonded within 2.1 Å, or 2.3 with Cl. A metal's count of O leaves out an added O₂. Its bond to O is broken or made if it passes that length by 0.15 Å on both sides.", "film's_making": "The film is modelled by 8 cubic, periodic and stoichiometric cells of 168 atoms, with no surface and no hydrogen of their own. A learned potential cooled each from a melt, at 10 K/ps from 1,900 to 700 K, at no pressure. r²SCAN relaxed the cells to zero pressure, though a cube keeps a shear stress of about 1 GPa, and aged them: it put a vacancy (neutral, and +2) or a proton at each O, or a hydride beside each metal atom, relaxed, undid that and relaxed again, and kept any form that was over 0.04 eV lower with no O–O or metal–metal bond. A wider search can still find lower ones. A sputtered or ALD film isn't made so, and its structure may differ.", "known_errors": "At 14 sites of seven such defects in two compositions, r²SCAN's search was repeated with about twice the starts and paths. Two, of F and Cl in an O's place, found lower starts and hadn't ended. Of the others' 14 lowest barriers, eight stayed within 0.05 eV, and six fell, by 3 to 23%, so a lower hop is often missed. Converged again in cells four times as large, in r²SCAN at the lower cutoff, 13 barriers moved by 0.06 eV (root mean square; 4% of their mean), and one of them by about 20%. Another, which moves 26 atoms, didn't converge there. At the same structures, 94 r²SCAN barriers, none of them O₂'s, differed in VASP by 0.05 eV (root mean square; 4% of their mean), and the oxide ion's by 9%. Against the RPA at the same structures, 131 barriers of F, Cl, N₂ and the oxide ion differed by 8% in r²SCAN, 4% in HSE06, 5% in DD-PBE0 and 14% in HISS (root mean squares, over their mean of 1.3 eV). These defects' prefactors weren't tested, and nor was the harmonic approximation.", "lab_check": "We know of no measured barrier or rate that is surely this defect's, so these values are unchecked.", "cell": {"atoms": "Ga48 Zn24 O96", "side_Å": 12.79, "film's_density_g/cm³": 5.08}, "site": "cell 5, site 164 (Ga2Zn), an O that was chosen at random, apart from its cell's others", "charges": [{"charge": "+1", "start": {"it_is": "a fluoride ion", "its_anions": [{"atom": "F", "its_metals_(and_how_many_O_each_has)": "Ga at 1.85 Å (3 O), Zn at 2.06 Å (4 O)", "Bader_charge_e": -0.79}]}, "search": "40 relaxations at neighbouring places, 28 NEBs and 30 saddles, some of which may be the same", "hops": [{"hop": "F moves to another place", "its_move_Å": 3.69, "its_metals": {"kept": "Zn", "lost": "Ga", "gained": "Ga"}, "from_its_site_at_the_start_and_the_end_Å": [0.2, 3.7], "an_O_ends_within_1_Å_of_where_it_was": false, "saddles_on_the_way": 2, "film's_change": {"furthest_move": "F by 3.69 Å", "move_over_0.5_Å": "1 F, 3 O, 2 Zn and 1 Ga", "bonds_broken": "2 Zn–O", "bonds_made": "2 Ga–O and 2 Zn–O"}, "saddle": {"its_unstable_mode_moves_most": "F", "its_anions": [{"atom": "F", "its_metals_(and_how_many_O_each_has)": "Ga at 1.96 Å (4 O), Zn at 1.97 Å (3 O)", "Bader_charge_e": -0.81}], "atoms_within_3.5_Å_of_the_moving_F_xyz": "F 0.00 0.00 0.00; Ga 1.21 0.93 1.23; Zn -1.27 -0.45 -1.43; Ga 1.88 -0.23 -1.42; O 0.49 -1.37 -1.96; O 2.51 -0.19 0.41; O 0.24 2.47 0.66; O 0.32 0.07 2.58; O -2.34 1.10 -0.69; Ga -1.61 2.27 0.54; O 2.17 1.59 -1.41; O -0.87 -3.06 0.06; O -2.74 -1.20 1.16; Zn 0.90 -3.05 -0.70", "imaginary_wavenumber_cm⁻¹": 83}, "end": {"it_is": "a fluoride ion", "its_anions": [{"atom": "F", "its_metals_(and_how_many_O_each_has)": "Zn at 2.01 Å (3 O), Ga at 2.05 Å (4 O)", "Bader_charge_e": -0.81}]}, "end_over_the_start_eV": {"r²SCAN": 1.3, "HSE06": 1.33, "DD-PBE0": 1.34, "HISS": 1.4, "HSE06, relaxed": 1.33}, "barrier_eV": {"r²SCAN": 1.65, "HSE06": 1.67, "DD-PBE0": 1.68, "HISS": 1.72, "HSE06, relaxed": 1.67}, "barrier's_range_across_methods": {"eV": 0.08, "percent_of_their_mean": 5}, "zero-point_change_eV": -0.01, "rates": {"100 °C": {"prefactor_THz": 29.0, "log10_of_the_rate_per_second": {"r²SCAN": -8.8, "HSE06": -9.1, "DD-PBE0": -9.2, "HISS": -9.8, "HSE06, relaxed": -9.2}, "range_in_decades": 1.0}, "250 °C": {"prefactor_THz": 29.0, "log10_of_the_rate_per_second": {"r²SCAN": -2.4, "HSE06": -2.6, "DD-PBE0": -2.7, "HISS": -3.1, "HSE06, relaxed": -2.7}, "range_in_decades": 0.7}, "400 °C": {"prefactor_THz": 30.0, "log10_of_the_rate_per_second": {"r²SCAN": 1.1, "HSE06": 1.0, "DD-PBE0": 0.9, "HISS": 0.6, "HSE06, relaxed": 0.9}, "range_in_decades": 0.6}}}], "barriers_of_the_other_hops_that_were_found,_in_r²SCAN_at_the_lower_cutoff_eV": [1.94, 2.21, 2.22, 2.42, 2.69, 2.82], "notes": ["While its hops were searched, it settled 0.21 eV under the first search's lowest form, in r²SCAN, and they start from there."]}], "note_on_the_runs": "A run of rough relaxations has up to four, with the time of all and the steps of the longest.", "run_times": ["rough r²SCAN relaxations of a search, in our DFT code, 11 runs (168 atoms): 380 to 1,011 s each on 4 vCPUs (AMD EPYC, AMD EPYC 9755, Intel Xeon).", "rough r²SCAN bands, with their saddles and descents, in our DFT code, 28 runs (168 atoms): 418 to 4,145 s each on 4 vCPUs (AMD EPYC, AMD EPYC 9755, Intel Xeon).", "r²SCAN saddle search and single point, in our DFT code (168 atoms): 278 s on 8 vCPUs (AMD EPYC 9755).", "single points in HSE06, DD-PBE0, HISS, with the search for lower states, in our DFT code, 2 runs (168 atoms): 44 to 53 s each on one H100.", "HSE06 saddle search and single point, in our DFT code (168 atoms): 23 s on one H100.", "r²SCAN relaxation and single point, in our DFT code (168 atoms): 380 s on 8 vCPUs (AMD EPYC).", "HSE06 relaxation and single point, in our DFT code (168 atoms): 20 s on one H100.", "the whole cell's rough r²SCAN force constants, by finite differences, in our DFT code, 2 runs (168 atoms): 193 to 195 s each on one H100."]}